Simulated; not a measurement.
{"material": "Pca2₁ ZrO₂(110) on F-43m BN(110)", "family": "junctions of semiconductors and insulators", "design": {"substrate": "BN F-43m", "film": "ZrO2 Pca2_1", "fit": 1}, "method": "One abrupt interface between two stoichiometric slabs in vacuum, at 0 K, with the film strained to the substrate. Indices are on the axes of each space group's standard setting. Each crystal was relaxed beforehand in r²SCAN+rVV10 in VASP. The learned potential PET-MAD ranked its faces and endings, and with D3 chose the arrangement, and but for magnetic metals and some other magnets set the film's thinning and inner displacements and each slab's far face, which DFT holds as they are. r²SCAN+rVV10 in our DFT code (PAW, 480 eV, dipole correction) relaxed up to 6 Å on each side of the interface, and the same atoms of each slab alone, for up to three pairs of endings. The values are those of the pair with the highest work of separation less the cost of its two cuts, which is the potential's less what the bare slabs gain in DFT. Band edges are those of the unstrained bulk crystals in HSE06, plus any spin–orbit shift from r²SCAN in VASP, lined up by the atoms' potentials in each slab's middle, and followed to the interface along any field there.", "check_against_measurements": {"summary": "The valence offsets were compared with published measurements on 103 pairs, whatever face was measured, and the conduction offsets on 40, many of them derived from measured gaps. They were 0.91 and 0.93 eV off (root mean square). Half of the valence offsets were within 0.38 eV, but 19 missed by over 1 eV, and the worst by 3.9 eV. Sorted afterwards, those with a face that is said to be made neutral by a partly filled plane, or with a warning of a field, did no better than predicting no change, and those with a gap of over 6 eV were about 1.2 eV off. The work and the dipole are unchecked. About a fifth of the library was added after this comparison: most of its magnets, ordered alloys and semimetals, every crystal of over 24 atoms, and those with Pr, Nd or a noble gas.", "properties": {"valence offset": {"bar": "missed, with a mean error in a change of 0.92 eV, against a bar of 0.35 and 1.76 for predicting no change", "least_change_taken_as_resolved": "0.95 eV"}, "conduction offset": {"bar": "missed, with a mean error in a change of 0.70 eV, against a bar of 0.35 and 1.42 for predicting no change", "least_change_taken_as_resolved": "0.95 eV"}}}, "known_limit": "Our DFT code often warns that a k-mesh, which is shifted off Γ, lacks the crystal's symmetry. For 107 bulk crystals with that warning, the HSE06 gaps were within 0.1 eV of VASP's. Its effect on the slabs is untested.", "warnings": ["Nothing tests how far the two crystals would react in time, or whether this interface could be grown. Other faces, endings or oxygen contents can give very different values."], "substrate": {"formula": "BN", "space_group": "F-43m", "lattice_lengths_A": [3.611, 3.611, 3.611], "face": "(110)", "cells_in_the_ending": 1, "outer_planes_before_relaxing": "BN, BN at 1.3 Å, BN at 2.6 Å", "on_the_relaxed_bare_face": "each element's outermost atom lies at a depth of 0.0 Å for N and 0.2 Å for B", "hse06_gap_eV": 5.79, "r2scan_rvv10_gap_without_spin_orbit_coupling_eV": 4.96, "spin_orbit_coupling_included": false, "bare_ionisation_energy_eV": 7.96, "bare_electron_affinity_eV": 2.17}, "film": {"formula": "ZrO2", "space_group": "Pca2_1", "lattice_lengths_A": [5.272, 5.064, 5.085], "face": "(110)", "cells_in_the_ending": 1, "outer_planes_before_relaxing": "ZrO₃, Zr at 0.4 Å, O at 0.9 Å, O at 1.3 Å", "on_the_relaxed_bare_face": "each element's outermost atom lies at a depth of 0.0 Å for O and 0.4 Å for Zr", "note": "The lattice lengths are the unstrained crystal's, and the bare levels the strained film's.", "hse06_gap_eV": 5.5, "r2scan_rvv10_gap_without_spin_orbit_coupling_eV": 4.39, "spin_orbit_coupling_included": true, "bare_ionisation_energy_eV": 6.97, "bare_electron_affinity_eV": 1.47}, "fit": "1 cell of ZrO₂(110) on 4 of BN(110), with [001] along [1-10], in 36.9 Å² and 148 atoms; the film is strained by +0.4% and −1.2% in the plane and +0.6% along its normal", "values": {"valence_offset_eV": -2.21, "conduction_offset_eV": -2.5, "work_of_separation_J_per_m2": 2.49, "shortest_distance_across_A": 1.54, "interface_dipole_eV": -3.2, "alignment": "staggered (type II), with the lower conduction edge in ZrO₂ and the higher valence edge in BN"}, "standard_errors": {}, "definitions": {"valence_offset_eV": "The film's valence edge less the substrate's.", "conduction_offset_eV": "The film's conduction edge less the substrate's.", "work_of_separation_J_per_m2": "The energy to part the interface into two relaxed slabs, with the film still strained.", "shortest_distance_across_A": "The shortest distance between an atom of the substrate and one of the film.", "interface_dipole_eV": "How far joining raises the film's levels against the substrate's, from where a common vacuum level puts them."}, "search": ["the learned potential PET-MAD, with D3's dispersion, relaxed 32 placings of 2 pairs of endings, and has a work of separation of 2.60 J/m² for this one", "BN ends, before relaxing and in one cell of its face, in BN, BN at 1.3 Å, BN at 2.6 Å", "ZrO₂ ends, before relaxing and in one cell of its face, in ZrO₃, Zr at 0.4 Å, O at 0.9 Å, O at 1.3 Å"], "other_endings": ["in the same DFT with ZrO₂ ending in O, Zr₂O at 0.6 Å, O₂ at 0.9 Å, ZrO₃ at 2.4 Å, which ranks 0.17 J/m² behind: valence offset −1.98 eV, conduction offset −2.27 eV, dipole −2.86 eV and work of separation 2.40 J/m², with a bare ionisation energy of 7.08 eV for ZrO₂ and O–B nearest across (its joined cell's furthest atom, of O, moved 0.74 Å)"], "bonding": "shortest distance across 1.54 Å (O–B, the film's atom first); contacts within 1.17 times their covalent radii and 0.7 Å of both atoms' shortest: O–B 8.1 per nm² at 1.54–1.67 Å, Zr–N 5.4 per nm² at 2.07–2.10 Å, Zr–B 2.7 per nm² at 2.78 Å", "structure": {"cell_A": [[5.106, 0.0, 0.0], [0.0, 7.221, 0.0], [0.0, 0.0, 44.8]], "symbols": "B N B N B N B N B N B N B N B N B N B N B N B N B N B N B N B N B N B N B N B N B N B N B N B N B N B N B N B N B N B N B N B N B N B N B N B N B N B N B N B N B N B N B N B N O O O Zr Zr O O Zr Zr O O O O O O Zr Zr O O Zr Zr O O O O O O Zr Zr O O Zr Zr O O O O O O Zr Zr O O Zr Zr O O O O O O Zr Zr O O Zr Zr O O O", "substrate_atoms": 88, "positions_from_the_learned_potential_A": [[5.11, 3.42, 7.07], [1.28, 2.76, 6.85], [1.28, 1.8, 8.07], [5.11, 0.92, 8.09], [0.0, 7.22, 9.41], [1.28, 2.71, 9.4], [1.28, 1.81, 10.67], [0.0, 0.9, 10.67], [0.0, 3.61, 11.94], [1.28, 2.71, 11.94], [1.28, 1.81, 13.22], [0.0, 0.9, 13.22], [0.0, 0.0, 14.5], [1.28, 2.71, 14.5], [1.28, 1.81, 15.77], [0.0, 0.9, 15.77], [0.0, 7.21, 17.01], [1.28, 2.71, 17.03], [1.29, 1.82, 18.36], [5.11, 0.93, 18.31], [0.02, 7.04, 19.28], [1.29, 2.72, 19.56], [5.11, 7.03, 7.07], [1.28, 6.38, 6.85], [1.28, 5.41, 8.07], [5.11, 4.53, 8.09], [0.0, 3.61, 9.41], [1.28, 6.32, 9.4], [1.28, 5.42, 10.67], [0.0, 4.51, 10.67], [0.0, 7.22, 11.94], [1.28, 6.32, 11.94], [1.28, 5.42, 13.22], [0.0, 4.51, 13.22], [0.0, 3.61, 14.5], [1.28, 6.32, 14.5], [1.28, 5.42, 15.77], [0.0, 4.51, 15.77], [0.0, 3.6, 17.05], [1.28, 6.31, 17.03], [1.27, 5.4, 18.34], [0.0, 4.51, 18.33], [0.06, 3.54, 19.61], [1.24, 6.35, 19.54], [2.55, 3.42, 7.07], [3.83, 2.76, 6.85], [3.83, 1.8, 8.07], [2.55, 0.92, 8.09], [2.55, 7.22, 9.41], [3.83, 2.71, 9.4], [3.83, 1.81, 10.67], [2.55, 0.9, 10.67], [2.55, 3.61, 11.94], [3.83, 2.71, 11.94], [3.83, 1.81, 13.22], [2.55, 0.9, 13.22], [2.55, 0.0, 14.5], [3.83, 2.71, 14.5], [3.83, 1.81, 15.77], [2.55, 0.9, 15.77], [2.55, 7.22, 17.06], [3.83, 2.7, 17.04], [3.82, 1.8, 18.32], [2.55, 0.91, 18.35], [2.51, 7.15, 19.62], [3.83, 2.72, 19.52], [2.55, 7.03, 7.07], [3.83, 6.38, 6.85], [3.83, 5.41, 8.07], [2.55, 4.53, 8.09], [2.55, 3.61, 9.41], [3.83, 6.32, 9.4], [3.83, 5.42, 10.67], [2.55, 4.51, 10.67], [2.55, 7.22, 11.94], [3.83, 6.32, 11.94], [3.83, 5.42, 13.22], [2.55, 4.51, 13.22], [2.55, 3.61, 14.5], [3.83, 6.32, 14.5], [3.83, 5.42, 15.77], [2.55, 4.51, 15.77], [2.55, 3.61, 17.06], [3.83, 6.31, 17.03], [3.83, 5.38, 18.3], [2.55, 4.52, 18.35], [2.52, 3.55, 19.62], [3.84, 6.34, 19.48], [2.61, 6.45, 37.95], [4.88, 3.55, 37.9], [0.15, 6.36, 37.75], [1.42, 0.81, 37.5], [1.33, 4.7, 37.46], [2.29, 2.7, 37.42], [4.73, 1.21, 36.55], [3.96, 6.48, 36.15], [3.97, 3.04, 36.13], [2.67, 4.81, 35.82], [2.16, 0.42, 35.72], [0.15, 4.74, 35.71], [2.66, 2.69, 34.33], [4.66, 7.05, 34.28], [0.11, 2.59, 34.17], [1.42, 4.38, 34.02], [1.37, 0.93, 33.87], [2.11, 6.19, 33.41], [4.66, 4.71, 32.96], [3.95, 2.77, 32.44], [3.95, 6.49, 32.31], [2.66, 1.1, 32.19], [2.1, 3.82, 32.1], [0.12, 0.96, 32.07], [2.67, 6.17, 30.64], [4.65, 3.31, 30.6], [0.11, 6.04, 30.51], [1.39, 0.64, 30.39], [1.4, 4.37, 30.26], [2.11, 2.43, 29.74], [4.66, 0.95, 29.29], [3.95, 6.23, 28.77], [3.95, 2.74, 28.64], [2.66, 4.56, 28.52], [2.1, 0.07, 28.42], [0.12, 4.43, 28.39], [2.67, 2.42, 26.96], [4.65, 6.78, 26.93], [0.11, 2.29, 26.84], [1.39, 4.11, 26.72], [1.4, 0.62, 26.59], [2.11, 5.89, 26.07], [4.66, 4.4, 25.63], [3.93, 2.48, 25.14], [3.95, 6.18, 25.04], [2.68, 0.78, 24.88], [2.13, 3.61, 24.75], [0.12, 0.67, 24.7], [2.69, 5.87, 23.18], [4.69, 2.97, 23.28], [0.15, 5.72, 23.26], [1.42, 0.31, 23.09], [1.38, 4.06, 22.86], [2.13, 2.16, 22.66], [5.0, 0.56, 21.78], [4.0, 5.85, 21.54], [3.82, 2.19, 21.54], [2.61, 4.23, 21.09], [2.63, 0.37, 21.06], [0.0, 4.13, 21.03]], "relaxed_positions_A": [[5.11, 3.42, 7.07], [1.28, 2.76, 6.85], [1.28, 1.8, 8.07], [5.11, 0.92, 8.09], [0.0, 7.22, 9.41], [1.28, 2.71, 9.4], [1.28, 1.81, 10.67], [0.0, 0.9, 10.67], [0.0, 3.61, 11.94], [1.28, 2.71, 11.94], [1.28, 1.81, 13.22], [0.0, 0.9, 13.22], [0.0, 0.0, 14.5], [1.28, 2.71, 14.5], [1.28, 1.81, 15.77], [0.0, 0.9, 15.77], [0.0, 7.21, 17.01], [1.28, 2.71, 17.04], [1.3, 1.82, 18.36], [5.11, 0.93, 18.32], [0.02, 7.05, 19.29], [1.29, 2.71, 19.59], [5.11, 7.03, 7.07], [1.28, 6.38, 6.85], [1.28, 5.41, 8.07], [5.11, 4.53, 8.09], [0.0, 3.61, 9.41], [1.28, 6.32, 9.4], [1.28, 5.42, 10.67], [0.0, 4.51, 10.67], [0.0, 7.22, 11.94], [1.28, 6.32, 11.94], [1.28, 5.42, 13.22], [0.0, 4.51, 13.22], [0.0, 3.61, 14.5], [1.28, 6.32, 14.5], [1.28, 5.42, 15.77], [0.0, 4.51, 15.77], [0.0, 3.6, 17.06], [1.28, 6.31, 17.04], [1.27, 5.4, 18.36], [0.0, 4.51, 18.35], [0.06, 3.54, 19.61], [1.23, 6.35, 19.58], [2.55, 3.42, 7.07], [3.83, 2.76, 6.85], [3.83, 1.8, 8.07], [2.55, 0.92, 8.09], [2.55, 7.22, 9.41], [3.83, 2.71, 9.4], [3.83, 1.81, 10.67], [2.55, 0.9, 10.67], [2.55, 3.61, 11.94], [3.83, 2.71, 11.94], [3.83, 1.81, 13.22], [2.55, 0.9, 13.22], [2.55, 0.0, 14.5], [3.83, 2.71, 14.5], [3.83, 1.81, 15.77], [2.55, 0.9, 15.77], [2.55, 7.22, 17.06], [3.82, 2.7, 17.05], [3.82, 1.8, 18.33], [2.55, 0.91, 18.36], [2.51, 7.16, 19.62], [3.84, 2.73, 19.54], [2.55, 7.03, 7.07], [3.83, 6.38, 6.85], [3.83, 5.41, 8.07], [2.55, 4.53, 8.09], [2.55, 3.61, 9.41], [3.83, 6.32, 9.4], [3.83, 5.42, 10.67], [2.55, 4.51, 10.67], [2.55, 7.22, 11.94], [3.83, 6.32, 11.94], [3.83, 5.42, 13.22], [2.55, 4.51, 13.22], [2.55, 3.61, 14.5], [3.83, 6.32, 14.5], [3.83, 5.42, 15.77], [2.55, 4.51, 15.77], [2.55, 3.6, 17.05], [3.83, 6.31, 17.04], [3.83, 5.38, 18.31], [2.55, 4.52, 18.36], [2.52, 3.55, 19.6], [3.84, 6.35, 19.5], [2.6, 6.47, 37.97], [4.87, 3.57, 37.92], [0.14, 6.38, 37.77], [1.41, 0.83, 37.52], [1.32, 4.72, 37.48], [2.28, 2.73, 37.43], [4.72, 1.23, 36.56], [3.95, 6.51, 36.17], [3.96, 3.06, 36.15], [2.66, 4.83, 35.84], [2.15, 0.44, 35.74], [0.14, 4.76, 35.73], [2.65, 2.71, 34.34], [4.65, 7.07, 34.29], [0.1, 2.61, 34.18], [1.41, 4.4, 34.03], [1.36, 0.95, 33.89], [2.1, 6.21, 33.43], [4.65, 4.73, 32.98], [3.94, 2.79, 32.46], [3.94, 6.52, 32.33], [2.65, 1.12, 32.21], [2.09, 3.84, 32.11], [0.11, 0.99, 32.08], [2.66, 6.19, 30.65], [4.64, 3.33, 30.62], [0.1, 6.06, 30.53], [1.38, 0.66, 30.41], [1.39, 4.39, 30.28], [2.1, 2.45, 29.76], [4.65, 0.97, 29.3], [3.94, 6.25, 28.78], [3.94, 2.76, 28.66], [2.65, 4.58, 28.53], [2.09, 0.09, 28.44], [0.11, 4.45, 28.41], [2.66, 2.44, 26.98], [4.64, 6.8, 26.95], [0.1, 2.31, 26.86], [1.38, 4.13, 26.73], [1.39, 0.64, 26.6], [2.1, 5.92, 26.08], [4.64, 4.43, 25.67], [3.91, 2.51, 25.13], [3.95, 6.2, 25.02], [2.68, 0.8, 24.91], [2.12, 3.64, 24.78], [0.12, 0.68, 24.72], [2.7, 5.9, 23.2], [4.7, 2.99, 23.3], [0.16, 5.73, 23.28], [1.42, 0.34, 23.08], [1.38, 4.07, 22.84], [2.15, 2.19, 22.72], [5.0, 0.57, 21.8], [4.01, 5.85, 21.53], [3.81, 2.2, 21.54], [2.62, 4.24, 21.11], [2.62, 0.4, 21.08], [0.01, 4.14, 21.05]], "largest_force_eV_per_A": 0.146}, "run_times": ["structure search with the learned potential PET-MAD and D3 (148 atoms): 395 s on 16 vCPUs (Intel Xeon).", "r²SCAN+rVV10 potentials and edges of a bulk crystal in our DFT code, 2 runs (2 to 12 atoms): 5 to 8 s each on 16 vCPUs (AMD EPYC, Intel Xeon).", "HSE06 band edges of a bulk crystal in our DFT code, 2 runs (2 to 12 atoms): 6 to 8 s each on 16 vCPUs (AMD EPYC).", "r²SCAN+rVV10 relaxation of a slab in our DFT code, 5 runs (60 to 148 atoms): 32 to 357 s each on 16 vCPUs (AMD EPYC, Intel Xeon).", "r²SCAN+rVV10 single point of a slab in our DFT code, 5 runs (60 to 148 atoms): 14 to 272 s each on 16 vCPUs (AMD EPYC)."]}